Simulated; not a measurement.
{"property": "nucleation of a metal on a surface: a small cluster, flat against heaped", "metal": "In", "atoms": 5, "substrate": "Ru(0001), with a quarter layer of O in hcp hollows (2×2)", "series": ["In clusters on Ru(0001), with a quarter layer of O in hcp hollows (2×2), by the number of atoms", "Clusters of 5 atoms on Ru(0001), with a quarter layer of O in hcp hollows (2×2), by the metal", "Clusters of 5 In atoms, by the substrate"], "slab": "The slab was cut from the bulk crystal, with 4 atomic layers. The lowest 2 are held at the bulk's places. Its cell has 68 atoms.", "method": "Plane-wave PAW DFT, with a dipole correction, a 3×3 k-mesh and 0.15 eV of Gaussian smearing, from which the energies are extrapolated to none. r²SCAN+rVV10 (cutoff 570 eV) chose the structures. RPBE (510 eV) and PBEsol (510 eV) relaxed those again wherever they give a value, with no wider search. All are on r²SCAN+rVV10's lattice. In the DFT code each final energy had a search for lower electronic states with collinear spins, which doesn't try every magnetic order. There is no spin–orbit, zero-point or thermal term, and no vibrations were calculated. The free atom is in each method's lowest state, which needn't be the real atom's.", "search": "The learned potentials PET-MAD-S v1.6.0 and PET-OMat-S v1.0.0 (with D3) and a third one relaxed 470 random, grown and altered starts, and any that split or came within 4.3 Å of its periodic image was dropped. r²SCAN+rVV10 at 450 eV on a 2×2 k-mesh shifted off Γ began to relax 22 of their low structures, and went on with 8, of which 4 had the full settings. A potential also chose some of the relaxations' steps, but every structure here ends on DFT's own forces (at most 0.06 eV/Å, or 0.08 in the other relaxed methods).", "definitions": "A cluster is heaped if an atom sits on top of others, or stands over 1.2 Å above one and clearly further from the slab, so an upright one counts. Any other is called flat, and can be tilted, puckered or even three-dimensional. Either may be a saddle. One under which a bond of the slab has parted counts apart, as reacted. Reactions, alloying and defects weren't searched for. But for their difference, the energies are of the lower of flat and heaped, and a positive binding is a gain.", "known_errors": "This method missed our own marks against measurements. In r²SCAN+rVV10, dimers' binding on metals had a median error of 47% (0.09 eV; always guessing the measured median gives 34%), too strong in 6 of 14, with the right sign in 10 of 11 changes over 0.1 eV. Lone atoms' binding, nearly all on metals, had a median error of 26% (0.53 eV; always guessing the measured median gives 15%), too strong in 21 of 26, with the right sign in 48 of 62 changes over 0.1 eV. Whether the flat cluster of six is the lower gave the observed wetting in 50 of 59 pairs, and wrongly said 'wets' in 9 and 'does not wet' in 0, while guessing that metals alone are wetted gets 50. No nitride, silica or passivated face was among these. A search of twice the effort from another seed, on 25 random pairs of this sort, ended over 0.1 eV lower for 8 of 129 structures and as much higher for 1 (by at most 1.2 eV, or 11% of that one's binding against free atoms). It found 6 forms that the first hadn't, and missed 3. With a denser mesh (and a metal one layer thicker) or a wider sheet, the binding per atom of 12 clusters of four against free atoms moved by at most 0.09 eV (2%). Heaped less flat moved by at most 0.11 eV (10% of its mean size), but for one case whose new search missed the lowest heap, by 2.0 eV.", "doubts": ["Some of these results are doubtful; see the notes after them."], "energies_eV": {"heaped less flat, for the whole cluster (positive if flat is lower)": {"r²SCAN+rVV10": 0.75, "PBEsol": 0.69}, "binding per atom, against lone adatoms": {"r²SCAN+rVV10": 0.09, "PBEsol": 0.12}, "binding of the last atom, against a lone adatom": {"r²SCAN+rVV10": 0.11, "PBEsol": 0.16}, "binding per atom, against free atoms": {"r²SCAN+rVV10": 3.23, "PBEsol": 3.22}, "binding against two clusters, of 3 and 2 atoms": {"r²SCAN+rVV10": -0.01, "PBEsol": -0.07}}, "agreement_on_the_sign": {"heaped less flat, for the whole cluster (positive if flat is lower)": "all 2 methods agree", "binding per atom, against lone adatoms": "all 2 methods agree"}, "changes_of_form": ["In RPBE the flat cluster came too near its periodic image."], "structures_in_r²SCAN+rVV10": {"surface_cell_ang": [[10.79, 0.0], [-5.39, 9.34]], "flat": {"shape": "planar", "raised_atoms": 0, "distances_between_neighbours_ang": [2.99, 3.02, 3.04, 3.18, 3.45], "each_atom's_nearest_in_the_slab_ang": ["Ru 2.70, Ru 2.96, Ru 2.99, O 3.02", "Ru 2.79, Ru 2.85, Ru 2.92, O 2.93, O 3.12", "Ru 2.71, O 2.93, O 2.96, Ru 3.03, Ru 3.05", "Ru 2.76, Ru 2.86, O 2.96, Ru 3.01, O 3.09", "Ru 2.72, Ru 2.95, Ru 2.96, O 2.97"], "heights_over_the_clean_slab's_highest_atom_but_H_ang": [1.24, 1.26, 1.26, 1.27, 1.24], "largest_move_of_a_slab_atom_but_H_ang": 0.14, "bader_charge_e": 1.86, "atoms'_Hirshfeld_moments_muB": [0.0, 0.0, 0.0, 0.0, 0.0], "moment_of_the_cell_muB": 0.0, "work_function_eV": 4.41, "binding_within_the_cluster_lifted_off_and_frozen_eV": 5.6, "binding_of_that_frozen_cluster_to_the_slab_eV": 10.57, "distance_to_its_periodic_image_ang": 4.8, "atoms_from_its_middle_ang": ["In -2.92 -2.44 -0.01", "In -1.30 0.12 0.01", "In 3.33 2.17 0.01", "In 0.35 2.62 0.02", "In 0.53 -2.47 -0.02"], "nearest_slab_atoms_ang": ["Ru -3.87 -3.05 -2.47", "Ru 4.25 1.64 -2.48", "Ru 1.55 -3.04 -2.47", "Ru 0.25 3.96 -2.39", "Ru -2.48 -0.72 -2.38", "Ru -1.16 1.64 -2.40", "Ru 1.55 1.67 -2.40", "Ru 0.17 -0.72 -2.38", "O 4.24 4.70 -1.15", "O -3.95 0.13 -1.22", "Ru -1.17 -3.00 -2.37", "O -1.21 4.80 -1.25", "O 1.61 0.05 -1.14", "Ru 2.82 3.96 -2.40"]}, "heaped": {"shape": "three-dimensional", "raised_atoms": 1, "distances_between_neighbours_ang": [3.01, 3.02, 3.02, 3.08, 3.36, 3.39, 3.52], "each_atom's_nearest_in_the_slab_ang": ["Ru 2.75, Ru 2.79, Ru 2.96, O 2.98, O 3.07", "O 2.63, Ru 2.70, Ru 2.98", "O 4.61", "Ru 2.72, Ru 2.78, O 2.96, O 3.08, Ru 3.11", "Ru 2.74, Ru 2.77, O 3.02, O 3.11"], "heights_over_the_clean_slab's_highest_atom_but_H_ang": [1.24, 1.29, 3.53, 1.25, 1.26], "largest_move_of_a_slab_atom_but_H_ang": 0.15, "bader_charge_e": 1.57, "atoms'_Hirshfeld_moments_muB": [0.0, 0.0, 0.0, 0.0, 0.0], "moment_of_the_cell_muB": 0.0, "work_function_eV": 4.36, "binding_within_the_cluster_lifted_off_and_frozen_eV": 6.13, "binding_of_that_frozen_cluster_to_the_slab_eV": 9.29, "distance_to_its_periodic_image_ang": 4.6, "atoms_from_its_middle_ang": ["In 0.75 0.96 -0.47", "In 3.68 0.01 -0.42", "In -0.94 -0.01 1.81", "In -0.85 -2.00 -0.47", "In -2.64 1.04 -0.45"], "nearest_slab_atoms_ang": ["O 1.98 -1.62 -1.61", "Ru 4.63 0.01 -2.95", "Ru -2.10 -2.36 -2.86", "Ru -3.50 0.06 -2.86", "Ru 0.62 2.36 -2.84", "Ru -2.17 2.35 -2.85", "Ru 0.54 -2.36 -2.85", "Ru 1.93 0.06 -2.83", "Ru -0.78 0.02 -2.83", "O -3.54 -1.59 -1.65", "O -0.78 3.22 -1.65", "Ru 3.19 2.32 -2.83"]}}, "lone_adatom": {"binding_against_the_free_atom_eV": {"r²SCAN+rVV10": 3.14, "RPBE": 2.38, "PBEsol": 3.1}, "in_r²SCAN+rVV10": {"each_atom's_nearest_in_the_slab_ang": ["O 2.43, Ru 2.78"], "heights_over_the_clean_slab's_highest_atom_but_H_ang": [1.34], "largest_move_of_a_slab_atom_but_H_ang": 0.09, "bader_charge_e": 0.57, "atoms'_Hirshfeld_moments_muB": [0.0], "moment_of_the_cell_muB": 0.0, "work_function_eV": 4.79}}, "free_atom's_unpaired_electrons": {"r²SCAN+rVV10": 1.0, "RPBE": 1.0, "PBEsol": 1.0}, "clean_slab_in_r²SCAN+rVV10": {"work_function_eV": 5.3}, "other_runs": "Those of the lone adatom, the clean slab and the other references are in this pair's record of two atoms, and each smaller cluster's in its own.", "notes_on_the_results": {"doubts": ["The clean slab is magnetic in r²SCAN+rVV10, which may be an artefact, and the energies there include whatever of that magnetism the metal quenches."]}, "run_times": ["relaxations with a learned potential, and not DFT, 5 runs (73 atoms): 1 to 19 s each on one shared H100.", "search for a cluster's structures on the learned potential PET-MAD-S v1.6.0 (73 atoms): 485 s on 8 vCPUs (AMD EPYC).", "search for a cluster's structures on the learned potential PET-OMat-S v1.0.0 (73 atoms): 392 s on 8 vCPUs (AMD EPYC).", "r²SCAN+rVV10 points of a first look at a cluster, in the DFT code, 8 runs (73 atoms): 87 to 199 s each on 8 vCPUs (AMD EPYC 9755, Intel Xeon).", "r²SCAN+rVV10 points of a first look at a cluster (first steps chosen on PET-MAD-S v1.6.0, corrected to them), in the DFT code, 8 runs (73 atoms): 87 to 231 s each on 8 vCPUs (AMD EPYC, AMD EPYC 9755, Intel Xeon).", "r²SCAN+rVV10 points of a first look at a cluster (first steps chosen on PET-OMat-S v1.0.0, corrected to them), in the DFT code, 6 runs (73 atoms): 88 to 140 s each on 8 vCPUs (AMD EPYC, AMD EPYC 9755, Intel Xeon).", "r²SCAN+rVV10 points that relax a cluster (first steps chosen on PET-OMat-S v1.0.0, corrected to them), in the DFT code (73 atoms): 230 s on 8 vCPUs (Intel Xeon).", "r²SCAN+rVV10 points that relax a cluster, with the search for lower states (first steps chosen on PET-OMat-S v1.0.0, corrected to them), in the DFT code, 2 runs (73 atoms): 2,917 to 2,921 s each on 16 vCPUs (AMD EPYC, Intel Xeon).", "r²SCAN+rVV10 points that relax a cluster, with the search for lower states, in the DFT code (73 atoms): 3,104 s on 16 vCPUs (Intel Xeon).", "r²SCAN+rVV10 points that relax a cluster, with the search for lower states (first steps chosen on PET-MAD-S v1.6.0, corrected to them), in the DFT code (73 atoms): 3,213 s on 16 vCPUs (AMD EPYC 9755).", "RPBE points that relax a cluster, with the search for lower states (first steps chosen on PET-OMat-S v1.0.0, corrected to them), in the DFT code (73 atoms): 941 s on 16 vCPUs (Intel Xeon).", "PBEsol points that relax a cluster, with the search for lower states (first steps chosen on PET-OMat-S v1.0.0, corrected to them), in the DFT code (73 atoms): 1,319 s on 16 vCPUs (Intel Xeon).", "r²SCAN+rVV10 single points of a cluster lifted off its slab, with the search for lower states, in the DFT code, 2 runs (5 atoms): 88 to 345 s each on 8 vCPUs (AMD EPYC, Intel Xeon).", "RPBE points that relax a cluster, with the search for lower states (first steps chosen on PET-MAD-S v1.6.0, corrected to them), in the DFT code (73 atoms): 1,010 s on 16 vCPUs (Intel Xeon).", "PBEsol points that relax a cluster, with the search for lower states (first steps chosen on PET-MAD-S v1.6.0, corrected to them), in the DFT code (73 atoms): 577 s on 16 vCPUs (Intel Xeon)."]}